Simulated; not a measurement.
{"formula": "FrSnSbTe3", "space_group": "P2_1/m", "property": "Bader charges", "method": {"name": "r²SCAN+rVV10, with Bader's analysis of the density", "program": "our DFT code", "known_error": "In our tests on over 100 crystals, our DFT code's and VASP's mean charges of an element differed by 0.01 e in the median, and by about 0.3 e at most, in perchlorates, where our DFT code's match a calculation with all the electrons."}, "notes": ["Sites are numbered by element in the order of the structure's list, and are given only where an element's atoms differ by 0.05 e or more.", "A Bader charge is not an oxidation state: in a salt it's usually smaller, and in an alloy it also counts how the atoms share the space.", "Our own script averages the atoms' charges, and gives any maximum of the density on a bond between two like atoms of a non-metal or metalloid to those atoms.", "The values leave out spin–orbit coupling.", "The remaining notes are on the crystal's structure and ground state.", "Nearly all the compounds of Fr from which the hull is built are copies of like elements' compounds, so a missing competing phase is likelier than usual.", "Without spin–orbit coupling, a narrow gap in r²SCAN+rVV10 of a compound of Sb, Te, Hg or Tl can be too wide as well as too narrow.", "With spin–orbit coupling a gap in r²SCAN+rVV10 is usually too narrow, so it needn't be nearer the real one than the gap without."], "values": {"mean_charges_e": {"Fr": 0.77, "Sn": 0.5, "Sb": 0.71, "Te": -0.66}, "charges_of_unlike_sites_e": {"Te1": -0.66, "Te2": -0.61, "Te3": -0.72}, "mean_basin_volumes_Å3": {"Fr": 44.4, "Sn": 27.6, "Sb": 24.7, "Te": 46.0}}, "structure": {"cell": {"a": 9.871, "b": 4.396, "c": 12.185, "beta": 112.85}, "sites": [["Fr", "2e", 0.2243, 0.25, 0.2717], ["Sn", "2e", 0.1268, 0.25, 0.5525], ["Sb", "2e", 0.6302, 0.25, 0.1524], ["Te", "2e", 0.1318, 0.25, 0.789], ["Te", "2e", 0.603, 0.25, 0.9036], ["Te", "2e", 0.6595, 0.25, 0.4229]], "relaxed_in": "r²SCAN+rVV10", "starting_structure": "a guess, made by putting other elements into another crystal's structure, with its cell estimated from like compounds, by learned potentials and a fit to DFT's volumes"}, "ground_state": {"method": "r²SCAN+rVV10", "program": "our DFT code", "energy_above_hull_meV_per_atom": 4, "magnetic_order": "none"}, "notes_on_the_results": {"notes": ["The basins leave out 4% of the cell, where the density is under 0.001 electrons per bohr³."]}, "run_times": {"this_property": ["Our DFT code, r²SCAN+rVV10 single point with Bader charges (12 atoms, 72 k-points): 34 s on 16 vCPUs (Intel Xeon)."]}}